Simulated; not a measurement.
{"material": "amorphous Si₄₅Y₃₉Al₈Sc₈ oxide", "family": "silicate, aluminate and oxynitride glasses", "design": {"Al": 8, "Mg": 0, "Sr": 0, "La": 0, "Y": 39, "Sc": 8, "Ta": 0, "Ti": 0, "nitrogen": 0}, "nominal_atomic_percent": {"Si": 16.51, "Y": 14.31, "Al": 2.94, "Sc": 2.94, "O": 63.3}, "method": "One small cell of this glass, which a learned potential quenched from the melt. r²SCAN in the DFT code relaxed the atoms without spin, in a cell whose volume the potential had set, and HSE06 was run on the result. A gap lies between a cell's highest filled and lowest empty levels at Γ, so tail and defect states count. The formation energy is from the elements' crystals and O₂ and N₂ molecules, with no correction. The quench is many orders of magnitude faster than any real melt's, and the glass has no hydrogen or pores, so a deposited film may be denser or lighter. This composition may crystallise or unmix when it is really melted.", "check_against_measurements": "None of these values has been checked against measurements.", "atoms_in_the_cell": {"Al": 2, "O": 50, "Sc": 2, "Si": 13, "Y": 12}, "shows_crystalline_order": false, "formation_energy_ev_per_atom": -3.362, "r2scan_gap_ev": 4.792, "hse06_gap_ev": 5.824, "relaxation": {"converged": true, "steps": 7, "energy_change_ev": -0.106, "largest_force_left_ev_per_angstrom": 0.071}, "structure_from_the_learned_potential": {"cubic_cell_side_angstrom": 10.212, "positions_angstrom": {"Al": [[6.177, 8.628, 2.123], [0.201, 2.501, 1.846]], "O": [[2.685, 8.177, 0.766], [3.09, 0.528, 9.842], [1.623, 2.866, 2.723], [0.022, 4.636, 8.466], [1.797, 6.503, 9.281], [2.651, 3.126, 9.37], [3.738, 1.025, 2.028], [8.081, 7.052, 4.825], [2.679, 5.729, 5.831], [4.927, 8.507, 3.345], [4.817, 7.9, 6.88], [3.793, 2.606, 4.111], [5.891, 0.235, 7.984], [6.477, 9.491, 5.526], [7.919, 1.894, 0.675], [2.569, 8.704, 8.067], [0.934, 3.453, 6.368], [0.342, 6.741, 4.837], [2.427, 6.81, 3.317], [7.665, 9.435, 2.612], [8.39, 10.143, 8.832], [9.157, 3.704, 1.96], [9.498, 7.573, 7.162], [6.58, 4.286, 1.402], [6.753, 6.887, 2.272], [5.299, 1.93, 10.194], [9.716, 1.139, 2.825], [6.075, 1.759, 5.807], [4.427, 5.379, 8.629], [0.336, 8.971, 2.802], [5.92, 5.265, 6.376], [8.81, 2.542, 7.337], [6.966, 6.536, 8.488], [1.839, 0.431, 4.123], [4.623, 5.898, 1.14], [8.228, 8.073, 0.363], [5.443, 5.219, 3.75], [9.018, 5.033, 6.223], [9.647, 0.023, 5.19], [5.405, 9.539, 0.688], [2.483, 8.286, 5.444], [1.408, 1.131, 7.954], [3.916, 0.051, 6.273], [7.054, 2.481, 3.199], [0.49, 8.791, 9.517], [0.705, 1.602, 0.341], [6.431, 3.942, 8.731], [0.141, 6.285, 1.266], [3.784, 3.273, 6.651], [3.66, 3.695, 1.614]], "Sc": [[5.165, 3.629, 5.283], [4.759, 3.934, 10.121]], "Si": [[9.248, 6.601, 5.865], [3.454, 8.7, 6.726], [4.442, 0.7, 0.53], [1.989, 6.774, 4.878], [1.993, 8.126, 9.512], [1.942, 1.661, 9.413], [3.207, 2.545, 2.625], [0.302, 0.065, 3.798], [5.579, 0.319, 6.4], [5.962, 5.335, 8.002], [9.744, 3.836, 7.118], [7.66, 3.064, 1.822], [5.787, 5.538, 2.196]], "Y": [[9.164, 10.065, 0.758], [2.349, 5.849, 1.326], [9.592, 6.57, 9.416], [7.217, 1.924, 8.728], [10.041, 9.818, 7.507], [7.629, 0.732, 4.267], [6.686, 8.607, 9.008], [2.893, 9.008, 2.854], [5.882, 7.179, 5.039], [9.024, 7.266, 2.633], [2.386, 1.924, 5.827], [2.427, 4.718, 7.746]]}}, "structure_relaxed_by_dft": {"cubic_cell_side_angstrom": 10.212, "positions_angstrom": {"Al": [[6.175, 8.632, 2.123], [0.199, 2.489, 1.843]], "O": [[2.677, 8.186, 0.77], [3.109, 0.545, 9.822], [1.643, 2.885, 2.667], [10.204, 4.629, 8.463], [1.785, 6.484, 9.318], [2.63, 3.133, 9.38], [3.744, 1.04, 2.016], [8.095, 7.072, 4.853], [2.665, 5.77, 5.845], [4.926, 8.538, 3.346], [4.793, 7.849, 6.854], [3.774, 2.596, 4.123], [5.885, 0.236, 7.998], [6.489, 9.482, 5.56], [7.921, 1.884, 0.666], [2.583, 8.665, 8.08], [0.948, 3.444, 6.389], [0.343, 6.749, 4.819], [2.443, 6.85, 3.325], [7.651, 9.455, 2.618], [8.397, 10.135, 8.817], [9.153, 3.689, 1.956], [9.534, 7.534, 7.18], [6.609, 4.304, 1.397], [6.758, 6.897, 2.32], [5.305, 1.954, 10.197], [9.702, 1.153, 2.842], [6.059, 1.752, 5.807], [4.425, 5.361, 8.614], [0.324, 8.981, 2.784], [5.928, 5.236, 6.354], [8.793, 2.548, 7.306], [6.952, 6.542, 8.444], [1.833, 0.443, 4.09], [4.656, 5.937, 1.103], [8.188, 8.078, 0.365], [5.413, 5.222, 3.73], [9.034, 5.026, 6.202], [9.657, 10.202, 5.18], [5.399, 9.547, 0.685], [2.455, 8.316, 5.446], [1.388, 1.116, 7.957], [3.92, 0.04, 6.292], [7.032, 2.459, 3.175], [0.479, 8.768, 9.522], [0.705, 1.579, 0.341], [6.444, 3.965, 8.732], [0.133, 6.276, 1.305], [3.8, 3.262, 6.656], [3.737, 3.726, 1.642]], "Sc": [[5.155, 3.611, 5.272], [4.769, 3.94, 10.113]], "Si": [[9.265, 6.592, 5.87], [3.458, 8.69, 6.714], [4.451, 0.718, 0.521], [1.984, 6.797, 4.882], [1.981, 8.107, 9.515], [1.937, 1.655, 9.409], [3.226, 2.565, 2.615], [0.3, 0.067, 3.79], [5.584, 0.314, 6.415], [5.951, 5.336, 7.977], [9.744, 3.831, 7.109], [7.661, 3.053, 1.82], [5.788, 5.545, 2.186]], "Y": [[9.143, 10.054, 0.764], [2.356, 5.875, 1.359], [9.583, 6.525, 9.458], [7.235, 1.94, 8.724], [10.04, 9.774, 7.5], [7.628, 0.745, 4.282], [6.67, 8.59, 8.999], [2.904, 9.052, 2.856], [5.896, 7.142, 5.024], [9.041, 7.272, 2.687], [2.389, 1.926, 5.845], [2.412, 4.734, 7.745]]}}, "run_times": ["a learned potential's quench at 7 K/ps in LAMMPS, 4 melts to a run, 4 runs (398 to 403 atoms): 3,454 to 4,079 s each on 4 vCPUs (AMD EPYC).", "a learned potential's quench of 6 small cells in LAMMPS (79 atoms): 342 s on 4 vCPUs (AMD EPYC).", "r²SCAN relaxation, 6 runs (79 atoms): 21 to 64 s each on 16 vCPUs (Intel Xeon).", "r²SCAN single point, 6 runs (79 atoms): 7 to 13 s each on 16 vCPUs (Intel Xeon).", "HSE06 single point, 6 runs (79 atoms): 15 to 31 s each on 16 vCPUs (Intel Xeon)."]}